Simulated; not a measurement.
{"series": "Guests between the atoms in SiC (P6_3mc)", "what_changes": "the guest", "about": "These values are gathered from the members' own records, and the series may have further members that aren't given here. A pair of members is compared in the methods that have both. The methods disagree on it if two put it in opposite orders, each by more than any stated margin, and it's otherwise too close to tell if one is within that margin. Signs are counted likewise. A percentage is null where the mean size is within the margin. Agreement between methods doesn't show that they're right.", "quantities": [{"quantity": "the donor level, at which it stops being positive, in eV below the conduction-band bottom", "methods_and_checks": ["Each member is one guest atom in a supercell at one k-point, corrected for the cell's size, and usually by a larger cell in r²SCAN, which in narrow gaps has four. With VASP its structures were searched for in PBEsol and relaxed in r²SCAN, with rVV10 where that is named. The hybrids HSE06 and DD-RSH-CAM, in our DFT code, start mainly from those and from each other's, and r²SCAN's levels are set against HSE06's band edges, so the three aren't independent. Spin–orbit coupling is left out. Where an element has several sites, members may be on different ones. A value that isn't settled is left out, and the members' own records have further doubts. On 104 measured levels r²SCAN was 14% of the gap off on average, which passed our mark. It missed on 3d metals on a site and in Ge. On 105 measured levels HSE06 was 13% of the gap off on average, which passed our mark. It missed on 3d metals on a site, on interstitials and in Ge. On 98 measured levels DD-RSH-CAM was 16% of the gap off on average, which passed our mark. It missed on 3d metals on a site, on interstitials, in Ge, on single acceptors, on interstitial hydrogen and on 3d metals. The tests of the method as it's run here weren't blind: the calculation, and our rules for which values count, were refined after results on those cases had been seen, though nothing was fitted to them. In earlier blind tests against measurement, all three passed our mark on hydrogen and missed it on single donors, and r²SCAN passed it on 3d metals and missed it on single acceptors. A level in the gap is never negative, so the tally of signs says nothing here."], "members": [{"member": "H", "note": "It is (+1/−1) in each method.", "r²SCAN": 1.32, "HSE06": 1.37, "DD-RSH-CAM": 1.44}, {"member": "Li", "note": "A hydrogen-like model gives it in each method.", "r²SCAN": 0.05, "HSE06": 0.05, "DD-RSH-CAM": 0.05}, {"member": "B", "note": "It is (+1/−1) in each method. It was also given starting structures that our other runs suggested, which other members may have lacked.", "r²SCAN": 0.49, "HSE06": 0.51, "DD-RSH-CAM": 0.58}, {"member": "N", "note": "It was also given starting structures that our other runs suggested, which other members may have lacked. At a charge of +3 and +2 it has taken one C's site in r²SCAN, so the atom without a site is the host's.", "r²SCAN": 2.14, "HSE06": 2.21, "DD-RSH-CAM": 2.25}, {"member": "O", "note": "It was also given starting structures that our other runs suggested, which other members may have lacked.", "r²SCAN": 2.51, "HSE06": 2.7, "DD-RSH-CAM": 2.71}, {"member": "F", "note": "It is (+1/−1) in each method.", "r²SCAN": 2.15, "HSE06": 2.19, "DD-RSH-CAM": 2.25}, {"member": "Na", "note": "A hydrogen-like model gives it in each method.", "r²SCAN": 0.05, "HSE06": 0.05, "DD-RSH-CAM": 0.05}, {"member": "Mg", "note": "A hydrogen-like model gives it in each method.", "r²SCAN": 0.05, "HSE06": 0.05, "DD-RSH-CAM": 0.05}, {"member": "Al", "note": "A hydrogen-like model gives it in each method. It was also given starting structures that our other runs suggested, which other members may have lacked. At a charge of +1 it has taken one Si's site in r²SCAN, so the atom without a site is the host's.", "r²SCAN": 0.05, "HSE06": 0.05, "DD-RSH-CAM": 0.05}, {"member": "P", "note": "It was also given starting structures that our other runs suggested, which other members may have lacked. At a charge of +5 it has taken one Si's site in r²SCAN, so the atom without a site is the host's. At a charge of +3, +2, +1, 0 and −1 it has taken one C's site in r²SCAN, so the atom without a site is the host's.", "r²SCAN": 0.89, "HSE06": 1.09, "DD-RSH-CAM": 1.12}, {"member": "Cl", "note": "It was also given starting structures that our other runs suggested, which other members may have lacked. At a charge of +3 it has taken one C's site in r²SCAN, so the atom without a site is the host's.", "r²SCAN": 0.34, "HSE06": 0.33, "DD-RSH-CAM": 0.42}, {"member": "Ar", "note": "Its charges are probably the host's.", "r²SCAN": 1.38, "HSE06": 1.57, "DD-RSH-CAM": 1.61}, {"member": "K", "note": "None is counted, though there may be one, in each method. It was also given starting structures that our other runs suggested, which other members may have lacked."}, {"member": "Ti", "r²SCAN": 0.32, "HSE06": 0.32, "DD-RSH-CAM": 0.35}, {"member": "Cr", "r²SCAN": 0.75, "HSE06": 0.69, "DD-RSH-CAM": 0.47}, {"member": "Mn", "note": "It is (+2/0) in DD-RSH-CAM.", "r²SCAN": 0.65, "HSE06": 0.58, "DD-RSH-CAM": 0.9}, {"member": "Fe", "note": "It is (+1/−1) in DD-RSH-CAM.", "r²SCAN": 1.45, "HSE06": 1.08, "DD-RSH-CAM": 0.23}, {"member": "Co", "note": "It is (+1/−1) in HSE06 and DD-RSH-CAM.", "r²SCAN": 1.46, "HSE06": 1.11, "DD-RSH-CAM": 0.24}, {"member": "Ni", "r²SCAN": 2.44, "HSE06": 2.46, "DD-RSH-CAM": 1.67}, {"member": "Cu", "note": "A hydrogen-like model gives it in each method.", "r²SCAN": 0.05, "HSE06": 0.05, "DD-RSH-CAM": 0.05}, {"member": "Zn", "note": "It is (+2/0) in each method.", "r²SCAN": 0.54, "HSE06": 0.57, "DD-RSH-CAM": 0.64}, {"member": "As", "note": "At a charge of +5 it has taken one Si's site in r²SCAN, so the atom without a site is the host's. At a charge of +2, +1, 0 and −1 it has taken one C's site in r²SCAN, so the atom without a site is the host's.", "r²SCAN": 0.76, "HSE06": 0.91, "DD-RSH-CAM": 0.96}, {"member": "Mo", "r²SCAN": 1.16, "HSE06": 1.26, "DD-RSH-CAM": 1.31}, {"member": "Ru", "note": "It is (+1/−1) in HSE06 and DD-RSH-CAM. It was also given starting structures that our other runs suggested, which other members may have lacked.", "r²SCAN": 0.92, "HSE06": 0.94, "DD-RSH-CAM": 0.94}, {"member": "Pd", "note": "It was also given starting structures that our other runs suggested, which other members may have lacked. At a charge of +4 it has taken one C's site in r²SCAN, so the atom without a site is the host's.", "r²SCAN": 2.03, "HSE06": 2.22, "DD-RSH-CAM": 2.28}, {"member": "Ag", "note": "It is (+1/−1) in HSE06 and DD-RSH-CAM. It was also given starting structures that our other runs suggested, which other members may have lacked. At a charge of +3, +2 and −1 it has taken one Si's site in r²SCAN, so the atom without a site is the host's.", "r²SCAN": 0.81, "HSE06": 0.76, "DD-RSH-CAM": 0.81}, {"member": "Ta", "note": "It was also given starting structures that our other runs suggested, which other members may have lacked. At a charge of +4 it has taken one Si's site in r²SCAN, so the atom without a site is the host's.", "r²SCAN": 0.65, "HSE06": 0.78, "DD-RSH-CAM": 0.87}, {"member": "W", "note": "It was also given starting structures that our other runs suggested, which other members may have lacked.", "r²SCAN": 1.11, "HSE06": 1.21, "DD-RSH-CAM": 1.28}, {"member": "Pt", "note": "It was also given starting structures that our other runs suggested, which other members may have lacked. At a charge of +3, +2 and +1 it has taken one C's site in r²SCAN, so the atom without a site is the host's.", "r²SCAN": 1.37, "HSE06": 1.73, "DD-RSH-CAM": 1.76}, {"member": "Au", "note": "It is (+1/−1) in HSE06 and DD-RSH-CAM. It was also given starting structures that our other runs suggested, which other members may have lacked. At a charge of +3 it has taken one C's site in r²SCAN, so the atom without a site is the host's. At a charge of +2 and −1 it has taken one Si's site in r²SCAN, so the atom without a site is the host's.", "r²SCAN": 0.79, "HSE06": 0.86, "DD-RSH-CAM": 0.91}], "agreement": {"margin": 0.05, "all methods": {"on_each_member's_sign": {"agree": 24, "disagree": 0, "too_close_to_tell": 5}, "on_each_pair's_order": {"agree": 329, "disagree": 44, "too_close_to_tell": 33}}, "HSE06 against r²SCAN": {"on_each_member's_sign": {"agree": 24, "disagree": 0, "too_close_to_tell": 5}, "on_each_pair's_order": {"agree": 364, "disagree": 11, "too_close_to_tell": 31}, "mean_difference": 0.0352, "mean_absolute_difference_as_percent_of_the_mean_size": 9.9, "mean_absolute_difference_in_changes_between_members_as_percent_of_their_mean_size": 17.7}, "DD-RSH-CAM against r²SCAN": {"on_each_member's_sign": {"agree": 24, "disagree": 0, "too_close_to_tell": 5}, "on_each_pair's_order": {"agree": 330, "disagree": 44, "too_close_to_tell": 32}, "mean_difference": -0.0148, "mean_absolute_difference_as_percent_of_the_mean_size": 22.8, "mean_absolute_difference_in_changes_between_members_as_percent_of_their_mean_size": 40.6}}}, {"quantity": "the acceptor level, at which it turns negative, in eV above the valence-band top", "methods_and_checks": ["Each member is one guest atom in a supercell at one k-point, corrected for the cell's size, and usually by a larger cell in r²SCAN, which in narrow gaps has four. With VASP its structures were searched for in PBEsol and relaxed in r²SCAN, with rVV10 where that is named. The hybrids HSE06 and DD-RSH-CAM, in our DFT code, start mainly from those and from each other's, and r²SCAN's levels are set against HSE06's band edges, so the three aren't independent. Spin–orbit coupling is left out. Where an element has several sites, members may be on different ones. A value that isn't settled is left out, and the members' own records have further doubts. On 104 measured levels r²SCAN was 14% of the gap off on average, which passed our mark. It missed on 3d metals on a site and in Ge. On 105 measured levels HSE06 was 13% of the gap off on average, which passed our mark. It missed on 3d metals on a site, on interstitials and in Ge. On 98 measured levels DD-RSH-CAM was 16% of the gap off on average, which passed our mark. It missed on 3d metals on a site, on interstitials, in Ge, on single acceptors, on interstitial hydrogen and on 3d metals. The tests of the method as it's run here weren't blind: the calculation, and our rules for which values count, were refined after results on those cases had been seen, though nothing was fitted to them. In earlier blind tests against measurement, all three passed our mark on hydrogen and missed it on single donors, and r²SCAN passed it on 3d metals and missed it on single acceptors. A level in the gap is never negative, so the tally of signs says nothing here."], "members": [{"member": "H", "note": "It is (+1/−1) in each method.", "r²SCAN": 1.82, "HSE06": 1.77, "DD-RSH-CAM": 1.89}, {"member": "Li", "note": "None was found in each method."}, {"member": "B", "note": "It is (+1/−1) in each method. It was also given starting structures that our other runs suggested, which other members may have lacked.", "r²SCAN": 2.65, "HSE06": 2.63, "DD-RSH-CAM": 2.76}, {"member": "N", "note": "It was also given starting structures that our other runs suggested, which other members may have lacked. At a charge of +3 and +2 it has taken one C's site in r²SCAN, so the atom without a site is the host's.", "r²SCAN": 2.24, "HSE06": 2.05, "DD-RSH-CAM": 2.23}, {"member": "O", "note": "It is (0/−2) in each method. It was also given starting structures that our other runs suggested, which other members may have lacked.", "r²SCAN": 2.48, "HSE06": 2.46, "DD-RSH-CAM": 2.58}, {"member": "F", "note": "It is (+1/−1) in each method.", "r²SCAN": 0.99, "HSE06": 0.95, "DD-RSH-CAM": 1.09}, {"member": "Na", "note": "None was found in each method."}, {"member": "Mg", "note": "None is counted, though there may be one, in each method."}, {"member": "Al", "note": "None is counted, though there may be one, in each method. It was also given starting structures that our other runs suggested, which other members may have lacked. At a charge of +1 it has taken one Si's site in r²SCAN, so the atom without a site is the host's."}, {"member": "P", "note": "It was also given starting structures that our other runs suggested, which other members may have lacked. At a charge of +5 it has taken one Si's site in r²SCAN, so the atom without a site is the host's. At a charge of +3, +2, +1, 0 and −1 it has taken one C's site in r²SCAN, so the atom without a site is the host's.", "r²SCAN": 2.65, "HSE06": 2.53, "DD-RSH-CAM": 2.67}, {"member": "Cl", "note": "It was also given starting structures that our other runs suggested, which other members may have lacked. At a charge of +3 it has taken one C's site in r²SCAN, so the atom without a site is the host's.", "r²SCAN": 2.99, "HSE06": 2.91, "DD-RSH-CAM": 3.02}, {"member": "Ar", "note": "None was found in each method. Its charges are probably the host's."}, {"member": "K", "note": "None is counted, though there may be one, in each method. It was also given starting structures that our other runs suggested, which other members may have lacked."}, {"member": "Ti", "note": "None was found in r²SCAN and HSE06.", "DD-RSH-CAM": 3.32}, {"member": "Cr", "note": "None was found in HSE06. None is counted, though there may be one, in r²SCAN.", "DD-RSH-CAM": 3.26}, {"member": "Mn", "r²SCAN": 2.59, "HSE06": 2.74, "DD-RSH-CAM": 3.27}, {"member": "Fe", "note": "It is (+1/−1) in DD-RSH-CAM.", "r²SCAN": 2.44, "HSE06": 2.57, "DD-RSH-CAM": 3.11}, {"member": "Co", "note": "It is (+1/−1) in HSE06 and DD-RSH-CAM.", "r²SCAN": 1.83, "HSE06": 2.03, "DD-RSH-CAM": 3.1}, {"member": "Ni", "note": "None is counted, though there may be one, in each method."}, {"member": "Cu", "note": "None was found in each method."}, {"member": "Zn", "note": "None is counted, though there may be one, in each method."}, {"member": "As", "note": "At a charge of +5 it has taken one Si's site in r²SCAN, so the atom without a site is the host's. At a charge of +2, +1, 0 and −1 it has taken one C's site in r²SCAN, so the atom without a site is the host's.", "r²SCAN": 2.72, "HSE06": 2.53, "DD-RSH-CAM": 2.69}, {"member": "Mo", "note": "None was found in each method."}, {"member": "Ru", "note": "It is (+1/−1) in HSE06 and DD-RSH-CAM. It was also given starting structures that our other runs suggested, which other members may have lacked.", "r²SCAN": 2.23, "HSE06": 2.2, "DD-RSH-CAM": 2.4}, {"member": "Pd", "note": "None is counted, though there may be one, in each method. It was also given starting structures that our other runs suggested, which other members may have lacked. At a charge of +4 it has taken one C's site in r²SCAN, so the atom without a site is the host's."}, {"member": "Ag", "note": "It is (+1/−1) in HSE06 and DD-RSH-CAM. It was also given starting structures that our other runs suggested, which other members may have lacked. At a charge of +3, +2 and −1 it has taken one Si's site in r²SCAN, so the atom without a site is the host's.", "r²SCAN": 2.43, "HSE06": 2.38, "DD-RSH-CAM": 2.52}, {"member": "Ta", "note": "It was also given starting structures that our other runs suggested, which other members may have lacked. At a charge of +4 it has taken one Si's site in r²SCAN, so the atom without a site is the host's.", "r²SCAN": 2.82, "HSE06": 2.71, "DD-RSH-CAM": 2.83}, {"member": "W", "note": "None was found in each method. It was also given starting structures that our other runs suggested, which other members may have lacked."}, {"member": "Pt", "note": "It was also given starting structures that our other runs suggested, which other members may have lacked. At a charge of +3, +2 and +1 it has taken one C's site in r²SCAN, so the atom without a site is the host's.", "r²SCAN": 2.79, "HSE06": 2.8, "DD-RSH-CAM": 2.92}, {"member": "Au", "note": "It is (+1/−1) in HSE06 and DD-RSH-CAM. It was also given starting structures that our other runs suggested, which other members may have lacked. At a charge of +3 it has taken one C's site in r²SCAN, so the atom without a site is the host's. At a charge of +2 and −1 it has taken one Si's site in r²SCAN, so the atom without a site is the host's.", "r²SCAN": 2.36, "HSE06": 2.28, "DD-RSH-CAM": 2.43}], "agreement": {"margin": 0.05, "all methods": {"on_each_member's_sign": {"agree": 16, "disagree": 0}, "on_each_pair's_order": {"agree": 86, "disagree": 24, "too_close_to_tell": 10}}, "r²SCAN against DD-RSH-CAM": {"on_each_member's_sign": {"agree": 16, "disagree": 0}, "on_each_pair's_order": {"agree": 86, "disagree": 24, "too_close_to_tell": 10}, "mean_difference": -0.217, "mean_absolute_difference_as_percent_of_the_mean_size": 8.6, "mean_absolute_difference_in_changes_between_members_as_percent_of_their_mean_size": 55.0}, "HSE06 against DD-RSH-CAM": {"on_each_member's_sign": {"agree": 16, "disagree": 0}, "on_each_pair's_order": {"agree": 97, "disagree": 16, "too_close_to_tell": 7}, "mean_difference": -0.248, "mean_absolute_difference_as_percent_of_the_mean_size": 9.6, "mean_absolute_difference_in_changes_between_members_as_percent_of_their_mean_size": 37.1}}}, {"quantity": "formation energy from the elements at 0 K, with the Fermi level in mid-gap, in eV", "methods_and_checks": ["The guest comes from its element at 0 K, and any atom that it replaces returns to its own, so no compound limits their chemical potentials. The Fermi level is in the middle of HSE06's gap, and each method has its own lowest charge there. The elements have r²SCAN's structures and magnetic orders in each method, but for weak moments and moves worth under 0.05 eV, and any change that r²SCAN found in a larger supercell is added in each. Unless it's noted otherwise, the r²SCAN and rev-vdW-DF2 values are VASP's, shifted by our DFT code's difference from it on single points in r²SCAN. The HSE06 value comes from the same code and supercells as its levels, with no dispersion forces. The rev-vdW-DF2 value comes from single points in VASP on r²SCAN's structures and spins, at each charge within 0.5 eV of the lowest in r²SCAN. HSE06's and rev-vdW-DF2's formation energies haven't been checked against measurements."], "members": [{"member": "H", "r²SCAN": 2.2, "HSE06": 2.22, "rev-vdW-DF2": 2.22}, {"member": "Li", "r²SCAN": 1.21, "HSE06": 1.23, "rev-vdW-DF2": 1.31}, {"member": "B", "note": "It was also given starting structures that our other runs suggested, which other members may have lacked.", "r²SCAN": 5.39, "HSE06": 5.38, "rev-vdW-DF2": 5.21}, {"member": "N", "note": "It was also given starting structures that our other runs suggested, which other members may have lacked. At a charge of +3 and +2 it has taken one C's site in r²SCAN, so the atom without a site is the host's.", "r²SCAN": 3.95, "HSE06": 4.06, "rev-vdW-DF2": 4.0}, {"member": "O", "note": "It was also given starting structures that our other runs suggested, which other members may have lacked.", "r²SCAN": 1.21, "HSE06": 1.22, "rev-vdW-DF2": 1.09}, {"member": "F", "r²SCAN": 1.1, "HSE06": 1.14, "rev-vdW-DF2": 0.95}, {"member": "Na", "r²SCAN": 5.48, "HSE06": 5.63, "rev-vdW-DF2": 5.61}, {"member": "Mg", "r²SCAN": 5.16, "HSE06": 5.29, "rev-vdW-DF2": 5.28}, {"member": "Al", "note": "It was also given starting structures that our other runs suggested, which other members may have lacked. At a charge of +1 it has taken one Si's site in r²SCAN, so the atom without a site is the host's.", "r²SCAN": 5.91, "HSE06": 6.07, "rev-vdW-DF2": 6.19}, {"member": "P", "note": "It was also given starting structures that our other runs suggested, which other members may have lacked. At a charge of +5 it has taken one Si's site in r²SCAN, so the atom without a site is the host's. At a charge of +3, +2, +1, 0 and −1 it has taken one C's site in r²SCAN, so the atom without a site is the host's.", "r²SCAN": 7.87, "HSE06": 7.93, "rev-vdW-DF2": 8.12}, {"member": "Cl", "note": "It was also given starting structures that our other runs suggested, which other members may have lacked. At a charge of +3 it has taken one C's site in r²SCAN, so the atom without a site is the host's.", "r²SCAN": 8.24, "HSE06": 8.21, "rev-vdW-DF2": 7.9}, {"member": "Ar", "note": "Its charges are probably the host's.", "r²SCAN": 13.59, "HSE06": 13.69, "rev-vdW-DF2": 13.13}, {"member": "K", "note": "It was also given starting structures that our other runs suggested, which other members may have lacked.", "r²SCAN": 11.87, "HSE06": 12.0, "rev-vdW-DF2": 11.61}, {"member": "Ti", "note": "HSE06's value rests on elemental Ti, and a hybrid is poorly suited to a metal with partly filled d bands.", "r²SCAN": 5.72, "HSE06": 5.53, "rev-vdW-DF2": 5.88}, {"member": "Cr", "note": "HSE06's value rests on elemental Cr, and a hybrid is poorly suited to a magnetic metal.", "r²SCAN": 5.59, "HSE06": 5.51, "rev-vdW-DF2": 5.5}, {"member": "Mn", "note": "HSE06's value rests on elemental Mn, and a hybrid is poorly suited to a magnetic metal.", "r²SCAN": 5.0, "HSE06": 5.02, "rev-vdW-DF2": 4.73}, {"member": "Fe", "note": "The charge in mid-gap is +1 in r²SCAN, +1 in HSE06, 0 in rev-vdW-DF2. HSE06's value rests on elemental Fe, and a hybrid is poorly suited to a magnetic metal.", "r²SCAN": 5.4, "HSE06": 5.02, "rev-vdW-DF2": 5.19}, {"member": "Co", "note": "The charge in mid-gap is +1 in r²SCAN, +1 in HSE06, 0 in rev-vdW-DF2. HSE06's value rests on elemental Co, and a hybrid is poorly suited to a magnetic metal.", "r²SCAN": 4.61, "HSE06": 4.03, "rev-vdW-DF2": 4.52}, {"member": "Ni", "note": "HSE06's value rests on elemental Ni, and a hybrid is poorly suited to a magnetic metal.", "r²SCAN": 3.81, "HSE06": 3.55, "rev-vdW-DF2": 3.74}, {"member": "Cu", "r²SCAN": 4.78, "HSE06": 4.75, "rev-vdW-DF2": 4.87}, {"member": "Zn", "r²SCAN": 6.39, "HSE06": 6.57, "rev-vdW-DF2": 6.62}, {"member": "As", "note": "At a charge of +5 it has taken one Si's site in r²SCAN, so the atom without a site is the host's. At a charge of +2, +1, 0 and −1 it has taken one C's site in r²SCAN, so the atom without a site is the host's.", "r²SCAN": 9.2, "rev-vdW-DF2": 9.49}, {"member": "Mo", "note": "HSE06's value rests on elemental Mo, and a hybrid is poorly suited to a metal with partly filled d bands.", "r²SCAN": 8.31, "HSE06": 7.97, "rev-vdW-DF2": 8.24}, {"member": "Ru", "note": "HSE06's value rests on elemental Ru, and a hybrid is poorly suited to a metal with partly filled d bands. It was also given starting structures that our other runs suggested, which other members may have lacked.", "r²SCAN": 7.22, "HSE06": 6.71, "rev-vdW-DF2": 7.35}, {"member": "Pd", "note": "HSE06's value rests on elemental Pd, and a hybrid is poorly suited to a metal with partly filled d bands. It was also given starting structures that our other runs suggested, which other members may have lacked. At a charge of +4 it has taken one C's site in r²SCAN, so the atom without a site is the host's.", "r²SCAN": 7.75, "HSE06": 7.28, "rev-vdW-DF2": 7.52}, {"member": "Ag", "note": "It was also given starting structures that our other runs suggested, which other members may have lacked. At a charge of +3, +2 and −1 it has taken one Si's site in r²SCAN, so the atom without a site is the host's.", "r²SCAN": 9.78, "HSE06": 9.62, "rev-vdW-DF2": 9.73}, {"member": "Ta", "note": "HSE06's value rests on elemental Ta, and a hybrid is poorly suited to a metal with partly filled d bands. It was also given starting structures that our other runs suggested, which other members may have lacked. At a charge of +4 it has taken one Si's site in r²SCAN, so the atom without a site is the host's.", "r²SCAN": 9.5, "HSE06": 9.52, "rev-vdW-DF2": 9.5}, {"member": "W", "note": "HSE06's value rests on elemental W, and a hybrid is poorly suited to a metal with partly filled d bands. It was also given starting structures that our other runs suggested, which other members may have lacked.", "r²SCAN": 9.75, "HSE06": 9.62, "rev-vdW-DF2": 9.7}, {"member": "Pt", "note": "The charge in mid-gap is +1 in r²SCAN, 0 in HSE06, 0 in rev-vdW-DF2. HSE06's value rests on elemental Pt, and a hybrid is poorly suited to a metal with partly filled d bands. It was also given starting structures that our other runs suggested, which other members may have lacked. At a charge of +3, +2 and +1 it has taken one C's site in r²SCAN, so the atom without a site is the host's.", "r²SCAN": 8.25, "HSE06": 8.01, "rev-vdW-DF2": 8.31}, {"member": "Au", "note": "It was also given starting structures that our other runs suggested, which other members may have lacked. At a charge of +3 it has taken one C's site in r²SCAN, so the atom without a site is the host's. At a charge of +2 and −1 it has taken one Si's site in r²SCAN, so the atom without a site is the host's.", "r²SCAN": 9.89, "HSE06": 9.85, "rev-vdW-DF2": 9.85}], "agreement": {"margin": 0.1, "all methods": {"on_each_member's_sign": {"agree": 30, "disagree": 0}, "on_each_pair's_order": {"agree": 411, "disagree": 6, "too_close_to_tell": 18}}, "rev-vdW-DF2 against r²SCAN": {"on_each_member's_sign": {"agree": 30, "disagree": 0}, "on_each_pair's_order": {"agree": 421, "disagree": 3, "too_close_to_tell": 11}, "mean_difference": -0.0257, "mean_absolute_difference_as_percent_of_the_mean_size": 2.4, "mean_absolute_difference_in_changes_between_members_as_percent_of_their_mean_size": 6.2}, "HSE06 against r²SCAN": {"on_each_member's_sign": {"agree": 29, "disagree": 0}, "on_each_pair's_order": {"agree": 385, "disagree": 2, "too_close_to_tell": 19}, "mean_difference": -0.0793, "mean_absolute_difference_as_percent_of_the_mean_size": 2.5, "mean_absolute_difference_in_changes_between_members_as_percent_of_their_mean_size": 6.7}}}, {"quantity": "its charge with the Fermi level in mid-gap", "methods_and_checks": ["Each member is one guest atom in a supercell at one k-point, corrected for the cell's size, and usually by a larger cell in r²SCAN, which in narrow gaps has four. With VASP its structures were searched for in PBEsol and relaxed in r²SCAN, with rVV10 where that is named. The hybrids HSE06 and DD-RSH-CAM, in our DFT code, start mainly from those and from each other's, and r²SCAN's levels are set against HSE06's band edges, so the three aren't independent. Spin–orbit coupling is left out. Where an element has several sites, members may be on different ones. A value that isn't settled is left out, and the members' own records have further doubts. On 104 measured levels r²SCAN was 14% of the gap off on average, which passed our mark. It missed on 3d metals on a site and in Ge. On 105 measured levels HSE06 was 13% of the gap off on average, which passed our mark. It missed on 3d metals on a site, on interstitials and in Ge. On 98 measured levels DD-RSH-CAM was 16% of the gap off on average, which passed our mark. It missed on 3d metals on a site, on interstitials, in Ge, on single acceptors, on interstitial hydrogen and on 3d metals. The tests of the method as it's run here weren't blind: the calculation, and our rules for which values count, were refined after results on those cases had been seen, though nothing was fitted to them. In earlier blind tests against measurement, all three passed our mark on hydrogen and missed it on single donors, and r²SCAN passed it on 3d metals and missed it on single acceptors. In the tallies, a charge of 0 or two equal charges count as too close to tell."], "members": [{"member": "H", "r²SCAN": 1.0, "HSE06": 1.0, "DD-RSH-CAM": 1.0}, {"member": "Li", "r²SCAN": 1.0, "HSE06": 1.0, "DD-RSH-CAM": 1.0}, {"member": "B", "note": "It was also given starting structures that our other runs suggested, which other members may have lacked.", "r²SCAN": 1.0, "HSE06": 1.0, "DD-RSH-CAM": 1.0}, {"member": "N", "note": "It was also given starting structures that our other runs suggested, which other members may have lacked. At a charge of +3 and +2 it has taken one C's site in r²SCAN, so the atom without a site is the host's.", "r²SCAN": 0.0, "HSE06": 0.0, "DD-RSH-CAM": 0.0}, {"member": "O", "note": "It was also given starting structures that our other runs suggested, which other members may have lacked.", "r²SCAN": 0.0, "HSE06": 0.0, "DD-RSH-CAM": 0.0}, {"member": "F", "r²SCAN": -1.0, "HSE06": -1.0, "DD-RSH-CAM": -1.0}, {"member": "Na", "r²SCAN": 1.0, "HSE06": 1.0, "DD-RSH-CAM": 1.0}, {"member": "Mg", "r²SCAN": 2.0, "HSE06": 2.0, "DD-RSH-CAM": 2.0}, {"member": "Al", "note": "It was also given starting structures that our other runs suggested, which other members may have lacked. At a charge of +1 it has taken one Si's site in r²SCAN, so the atom without a site is the host's.", "r²SCAN": 3.0, "HSE06": 3.0, "DD-RSH-CAM": 3.0}, {"member": "P", "note": "It was also given starting structures that our other runs suggested, which other members may have lacked. At a charge of +5 it has taken one Si's site in r²SCAN, so the atom without a site is the host's. At a charge of +3, +2, +1, 0 and −1 it has taken one C's site in r²SCAN, so the atom without a site is the host's.", "r²SCAN": 1.0, "HSE06": 1.0, "DD-RSH-CAM": 1.0}, {"member": "Cl", "note": "It was also given starting structures that our other runs suggested, which other members may have lacked. At a charge of +3 it has taken one C's site in r²SCAN, so the atom without a site is the host's.", "r²SCAN": 1.0, "HSE06": 1.0, "DD-RSH-CAM": 1.0}, {"member": "Ar", "note": "Its charges are probably the host's.", "r²SCAN": 1.0, "HSE06": 1.0, "DD-RSH-CAM": 1.0}, {"member": "K", "note": "It was also given starting structures that our other runs suggested, which other members may have lacked.", "r²SCAN": 1.0, "HSE06": 1.0, "DD-RSH-CAM": 1.0}, {"member": "Ti", "r²SCAN": 2.0, "HSE06": 2.0, "DD-RSH-CAM": 2.0}, {"member": "Cr", "r²SCAN": 1.0, "HSE06": 1.0, "DD-RSH-CAM": 1.0}, {"member": "Mn", "r²SCAN": 1.0, "HSE06": 1.0, "DD-RSH-CAM": 2.0}, {"member": "Fe", "r²SCAN": 1.0, "HSE06": 1.0, "DD-RSH-CAM": 1.0}, {"member": "Co", "r²SCAN": 1.0, "HSE06": 1.0, "DD-RSH-CAM": 1.0}, {"member": "Ni", "r²SCAN": 0.0, "HSE06": 0.0, "DD-RSH-CAM": 1.0}, {"member": "Cu", "r²SCAN": 1.0, "HSE06": 1.0, "DD-RSH-CAM": 1.0}, {"member": "Zn", "r²SCAN": 2.0, "HSE06": 2.0, "DD-RSH-CAM": 2.0}, {"member": "As", "note": "At a charge of +5 it has taken one Si's site in r²SCAN, so the atom without a site is the host's. At a charge of +2, +1, 0 and −1 it has taken one C's site in r²SCAN, so the atom without a site is the host's.", "r²SCAN": 1.0}, {"member": "Mo", "r²SCAN": 1.0, "HSE06": 1.0, "DD-RSH-CAM": 1.0}, {"member": "Ru", "note": "It was also given starting structures that our other runs suggested, which other members may have lacked.", "r²SCAN": 2.0, "HSE06": 2.0, "DD-RSH-CAM": 2.0}, {"member": "Pd", "note": "It was also given starting structures that our other runs suggested, which other members may have lacked. At a charge of +4 it has taken one C's site in r²SCAN, so the atom without a site is the host's.", "r²SCAN": 0.0, "HSE06": 0.0, "DD-RSH-CAM": 0.0}, {"member": "Ag", "note": "It was also given starting structures that our other runs suggested, which other members may have lacked. At a charge of +3, +2 and −1 it has taken one Si's site in r²SCAN, so the atom without a site is the host's.", "r²SCAN": 1.0, "HSE06": 1.0, "DD-RSH-CAM": 1.0}, {"member": "Ta", "note": "It was also given starting structures that our other runs suggested, which other members may have lacked. At a charge of +4 it has taken one Si's site in r²SCAN, so the atom without a site is the host's.", "r²SCAN": 2.0, "HSE06": 2.0, "DD-RSH-CAM": 2.0}, {"member": "W", "note": "It was also given starting structures that our other runs suggested, which other members may have lacked.", "r²SCAN": 1.0, "HSE06": 1.0, "DD-RSH-CAM": 1.0}, {"member": "Pt", "note": "It was also given starting structures that our other runs suggested, which other members may have lacked. At a charge of +3, +2 and +1 it has taken one C's site in r²SCAN, so the atom without a site is the host's.", "r²SCAN": 1.0, "HSE06": 0.0, "DD-RSH-CAM": 0.0}, {"member": "Au", "note": "It was also given starting structures that our other runs suggested, which other members may have lacked. At a charge of +3 it has taken one C's site in r²SCAN, so the atom without a site is the host's. At a charge of +2 and −1 it has taken one Si's site in r²SCAN, so the atom without a site is the host's.", "r²SCAN": 1.0, "HSE06": 1.0, "DD-RSH-CAM": 1.0}], "agreement": {"all methods": {"on_each_member's_sign": {"agree": 24, "disagree": 0, "too_close_to_tell": 5}, "on_each_pair's_order": {"agree": 212, "disagree": 1, "too_close_to_tell": 193}}, "HSE06 against r²SCAN": {"on_each_member's_sign": {"agree": 24, "disagree": 0, "too_close_to_tell": 5}, "on_each_pair's_order": {"agree": 233, "disagree": 0, "too_close_to_tell": 173}, "mean_difference": -0.0345, "mean_absolute_difference_as_percent_of_the_mean_size": 3.1, "mean_absolute_difference_in_changes_between_members_as_percent_of_their_mean_size": 8.9}, "DD-RSH-CAM against r²SCAN": {"on_each_member's_sign": {"agree": 24, "disagree": 0, "too_close_to_tell": 5}, "on_each_pair's_order": {"agree": 212, "disagree": 1, "too_close_to_tell": 193}, "mean_difference": 0.0345, "mean_absolute_difference_as_percent_of_the_mean_size": 9.4, "mean_absolute_difference_in_changes_between_members_as_percent_of_their_mean_size": 26.1}}}, {"quantity": "the distance from the guest to its nearest atom at that charge, in Å", "methods_and_checks": ["It is VASP's, in the first supercell, after a search in PBEsol, and wasn't checked against measurement. Each functional relaxes from the last one's structure, and stops once it's predicted to gain under 8 meV more (16 in r²SCAN, after its first step), so distances may be a few hundredths of an Å off its own minimum, or still the last one's."], "members": [{"member": "H", "r²SCAN": 1.12}, {"member": "Li", "r²SCAN": 1.89}, {"member": "B", "note": "It was also given starting structures that our other runs suggested, which other members may have lacked.", "r²SCAN": 1.73}, {"member": "N", "note": "It was also given starting structures that our other runs suggested, which other members may have lacked. At a charge of +3 and +2 it has taken one C's site in r²SCAN, so the atom without a site is the host's.", "r²SCAN": 1.38}, {"member": "O", "note": "It was also given starting structures that our other runs suggested, which other members may have lacked.", "r²SCAN": 1.41}, {"member": "F", "r²SCAN": 1.88}, {"member": "Na", "r²SCAN": 2.09}, {"member": "Mg", "r²SCAN": 2.03}, {"member": "Al", "note": "It was also given starting structures that our other runs suggested, which other members may have lacked. At a charge of +1 it has taken one Si's site in r²SCAN, so the atom without a site is the host's.", "r²SCAN": 1.89}, {"member": "P", "note": "It was also given starting structures that our other runs suggested, which other members may have lacked. At a charge of +5 it has taken one Si's site in r²SCAN, so the atom without a site is the host's. At a charge of +3, +2, +1, 0 and −1 it has taken one C's site in r²SCAN, so the atom without a site is the host's.", "r²SCAN": 2.17}, {"member": "Cl", "note": "It was also given starting structures that our other runs suggested, which other members may have lacked. At a charge of +3 it has taken one C's site in r²SCAN, so the atom without a site is the host's.", "r²SCAN": 1.68}, {"member": "Ar", "note": "Its charges are probably the host's.", "r²SCAN": 2.02}, {"member": "K", "note": "It was also given starting structures that our other runs suggested, which other members may have lacked.", "r²SCAN": 2.08}, {"member": "Ti", "r²SCAN": 2.09}, {"member": "Cr", "r²SCAN": 2.12}, {"member": "Mn", "r²SCAN": 2.09}, {"member": "Fe", "r²SCAN": 2.07}, {"member": "Co", "r²SCAN": 2.11}, {"member": "Ni", "r²SCAN": 1.98}, {"member": "Cu", "r²SCAN": 1.96}, {"member": "Zn", "r²SCAN": 1.95}, {"member": "As", "note": "At a charge of +5 it has taken one Si's site in r²SCAN, so the atom without a site is the host's. At a charge of +2, +1, 0 and −1 it has taken one C's site in r²SCAN, so the atom without a site is the host's.", "r²SCAN": 2.18}, {"member": "Mo", "r²SCAN": 2.19}, {"member": "Ru", "note": "It was also given starting structures that our other runs suggested, which other members may have lacked.", "r²SCAN": 2.15}, {"member": "Pd", "note": "It was also given starting structures that our other runs suggested, which other members may have lacked. At a charge of +4 it has taken one C's site in r²SCAN, so the atom without a site is the host's.", "r²SCAN": 1.99}, {"member": "Ag", "note": "It was also given starting structures that our other runs suggested, which other members may have lacked. At a charge of +3, +2 and −1 it has taken one Si's site in r²SCAN, so the atom without a site is the host's.", "r²SCAN": 1.95}, {"member": "Ta", "note": "It was also given starting structures that our other runs suggested, which other members may have lacked. At a charge of +4 it has taken one Si's site in r²SCAN, so the atom without a site is the host's.", "r²SCAN": 2.04}, {"member": "W", "note": "It was also given starting structures that our other runs suggested, which other members may have lacked.", "r²SCAN": 2.19}, {"member": "Pt", "note": "It was also given starting structures that our other runs suggested, which other members may have lacked. At a charge of +3, +2 and +1 it has taken one C's site in r²SCAN, so the atom without a site is the host's.", "r²SCAN": 2.13}, {"member": "Au", "note": "It was also given starting structures that our other runs suggested, which other members may have lacked. At a charge of +3 it has taken one C's site in r²SCAN, so the atom without a site is the host's. At a charge of +2 and −1 it has taken one Si's site in r²SCAN, so the atom without a site is the host's.", "r²SCAN": 1.96}]}]}